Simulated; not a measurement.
{"formula": "ZrSnCl6", "space_group": "P-31c", "property": "orbital make-up of the electronic states", "method": {"name": "r²SCAN+rVV10, with Löwdin's projections of the states", "program": "our DFT code", "known_error": "In our tests on 61 crystals, our DFT code and VASP agreed within 0.05 eV on a centre and 1 point on a share nine times in ten, but another choice of orbitals often changes a share by 10 to 60% of itself, and typically moves a centre by 0.1 eV, or by 0.3 for an early metal's d and 0.7 for a metal's p."}, "notes": ["Our DFT code projects the states on free atoms' orbitals, made orthogonal by Löwdin's method, and our own script averages over energy, so counts and shares are approximate.", "A shell's centre is the mean energy of the middle 80% of its filled states, over all its element's atoms, and its marks are the means around their 10% and 90% points. Its count includes its share of the bonds, so a formally empty shell has one too.", "Energies are from the valence-band top, and states are counted down to −17 eV. A shell may have gaps between its marks, so its centre is a mean and needn't be a level. Weight in a distant band can pull a mark far out, and the centre too.", "The shares of the highest filled and the lowest empty state are means over any states that are degenerate with them. Those within 0.3 eV can differ, since a flatter band nearby can outweigh that state.", "The rest of the states lies in shells that aren't named, such as most elements' outer s, or in no orbital, as between the atoms. Most metals' empty p shells aren't projected on, so their neighbours' counts and shares take in part of that weight.", "These states are calculated without spin–orbit coupling, which would split Sn 5p.", "The remaining notes are on the crystal's structure and ground state.", "The gap of a halide in r²SCAN+rVV10 is typically 25 to 35% too narrow, by our tests."], "caution": "The crystal's structure or ground state is in some doubt; see the notes after the results.", "structure": {"cell": {"a": 6.874, "c": 11.442}, "sites": [["Zr", "2c", "1/3", "2/3", 0.25], ["Sn", "2a", 0, 0, 0.25], ["Cl", "12i", 0.0396, 0.3695, 0.1256]], "relaxed_in": "r²SCAN+rVV10", "starting_structure": "a guess, made by putting other elements into another crystal's structure, and relaxing or resizing it with learned potentials"}, "values": {"filled_shells": {"Zr 4d": {"electrons_per_atom": 2.4, "centre_eV": null, "lower_mark_eV": null, "upper_mark_eV": -1.6}, "Sn 5s": {"electrons_per_atom": 1.9, "centre_eV": -4.27, "lower_mark_eV": -7.3, "upper_mark_eV": -0.1}, "Sn 5p": {"electrons_per_atom": 1.3, "centre_eV": null, "lower_mark_eV": null, "upper_mark_eV": -2.3}, "Cl 3p": {"electrons_per_atom": 5.4, "centre_eV": -2.59, "lower_mark_eV": -3.9, "upper_mark_eV": -1.4}}, "shares_within_0.3_eV_of_the_valence_band_top_percent": {"Cl 3p": 58, "Sn 5s": 33, "Zr 4d": 8, "the rest": 2}, "shares_within_0.3_eV_of_the_conduction_band_bottom_percent": {"Zr 4d": 78, "Cl 3p": 15, "Sn 5p": 3, "the rest": 4}, "shares_of_the_highest_filled_state_percent": {"Cl 3p": 58, "Sn 5s": 32, "Zr 4d": 9, "the rest": 1}, "shares_of_the_lowest_empty_state_percent": {"Zr 4d": 78, "Cl 3p": 11, "Sn 5p": 6, "the rest": 4}}, "ground_state": {"method": "r²SCAN+rVV10", "program": "our DFT code", "energy_above_hull_meV_per_atom": 9, "magnetic_order": "none"}, "notes_on_the_results": {"notes": ["Part of Zr 4d lies far down, among the s bands, which pull its lower mark down to −12.8 eV, and can pull its centre too, which comes out at −4.12 eV, so neither is given as a value.", "Part of Sn 5p lies far down, among the s bands, which pull its lower mark down to −14.8 eV, and can pull its centre too, which comes out at −5.28 eV, so neither is given as a value.", "The remaining notes are on the crystal's structure and ground state.", "Learned potentials relaxed some other structures of this formula and put them higher, and DFT didn't calculate them, so one may still be lower."]}, "run_times": {"this_property": ["Our DFT code, r²SCAN+rVV10 single point with density of states (16 atoms, 75 k-points, 500-point k-mesh for the density of states): 26 s on 16 vCPUs (Intel Xeon)."]}}